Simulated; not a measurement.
{"series": "Clusters of 6 atoms on bare Ge(100), with buckled dimers (p(2×2))", "what_changes": "the metal", "about": "These values are gathered from the members' own records, and the series may have further members that aren't given here. A pair of members is compared in the methods that have both. The methods disagree on it if two put it in opposite orders, each by more than any stated margin, and it's otherwise too close to tell if one is within that margin. Signs are counted likewise. A percentage is null where the mean size is within the margin. Agreement between methods doesn't show that they're right.", "quantities": [{"quantity": "heaped less flat, for the whole cluster (positive if flat is lower), in eV", "methods_and_checks": ["Slab DFT in our DFT code, on the lowest flat and heaped clusters that a search with learned potentials and DFT found. Each semilocal method relaxed those, and any hybrid's or VASP's values are single points. A positive binding is a gain. One that breaks or much stretches a bond of the slab counts as reacted, and is used only where no other was found, or where most clusters react. A cluster is heaped if an atom sits on top of others, or stands over 1.2 Å above one and clearly further from the slab, so an upright one counts. Any other is called flat, and can be tilted, puckered or even three-dimensional. Either may be a saddle. This method missed our own marks against measurements. In r²SCAN+rVV10, dimers' binding on metals had a median error of 47% (0.09 eV; always guessing the measured median gives 34%), too strong in 6 of 14, with the right sign in 10 of 11 changes over 0.1 eV. Lone atoms' binding, nearly all on metals, had a median error of 26% (0.53 eV; always guessing the measured median gives 15%), too strong in 21 of 26, with the right sign in 48 of 62 changes over 0.1 eV. Whether the flat cluster of six is the lower gave the observed wetting in 50 of 59 pairs, and wrongly said 'wets' in 9 and 'does not wet' in 0, while guessing that metals alone are wetted gets 50. No nitride, silica or passivated face was among these. The search can miss a form's lowest cluster, and the slab, its mesh or a sheet's cell can be too small. A search of twice the effort from another seed, on 25 random pairs whose surface mostly stays intact, ended over 0.1 eV lower for 8 of 129 structures and as much higher for 1 (by at most 1.2 eV, or 11% of that one's binding against free atoms). It found 6 forms that the first hadn't, and missed 3. With a denser mesh (and a metal one layer thicker) or a wider sheet, the binding per atom of 12 clusters of four against free atoms moved by at most 0.09 eV (2%). Heaped less flat moved by at most 0.11 eV (10% of its mean size), but for one case whose new search missed the lowest heap, by 2.0 eV."], "members": [{"member": "Ag", "note": "Its heaped form reaches 1.8 Å deeper than the flat one, into the surface or a hollow of it, and so isn't a mound on top. In PBEsol and rev-vdW-DF2 its lone adatom is another, from a wider search. Its own record lists doubts.", "r²SCAN+rVV10": 0.49, "PBEsol": 0.57, "rev-vdW-DF2": 0.36, "HSE06+D3(BJ)": 0.3}, {"member": "Al", "note": "Its flat form's atoms differ in height by 1.8 Å, so that form isn't a level layer. Its heaped form reaches 1.3 Å deeper than the flat one, into the surface or a hollow of it, and so isn't a mound on top. Its own record lists doubts.", "r²SCAN+rVV10": 0.68, "PBEsol": 0.15, "rev-vdW-DF2": 0.34, "HSE06+D3(BJ)": 0.43}, {"member": "Au", "note": "A reacted structure lies 0.6 eV lower in r²SCAN+rVV10. In PBEsol and rev-vdW-DF2 its lone adatom is another, from a wider search. Its own record lists doubts.", "r²SCAN+rVV10": 0.75, "PBEsol": 0.72, "rev-vdW-DF2": 0.7, "HSE06+D3(BJ)": 0.68}, {"member": "Bi", "note": "In rev-vdW-DF2 its lone adatom is another, from a wider search. Its own record lists doubts.", "r²SCAN+rVV10": 0.44, "PBEsol": 0.43, "rev-vdW-DF2": 0.41, "HSE06+D3(BJ)": 0.38}, {"member": "Cu", "note": "Its heaped form reaches 2.5 Å deeper than the flat one, into the surface or a hollow of it, and so isn't a mound on top. A reacted structure lies 0.5 eV lower in r²SCAN+rVV10. In rev-vdW-DF2 its lone adatom is another, from a wider search. Its own record lists doubts.", "r²SCAN+rVV10": 0.1, "PBEsol": -0.16, "rev-vdW-DF2": -0.26, "HSE06+D3(BJ)": -0.16}, {"member": "In", "note": "Its flat form's atoms differ in height by 1.3 Å, so that form isn't a level layer. In rev-vdW-DF2 its lone adatom is another, from a wider search.", "r²SCAN+rVV10": 0.68, "PBEsol": 0.7, "rev-vdW-DF2": 0.67, "HSE06+D3(BJ)": 0.74}, {"member": "Mg", "note": "Its flat form's atoms differ in height by 1.9 Å, so that form isn't a level layer. Its own record lists doubts.", "r²SCAN+rVV10": 0.65, "PBEsol": 0.64, "rev-vdW-DF2": 0.58, "HSE06+D3(BJ)": 0.79}, {"member": "Nb", "note": "Its flat form's atoms differ in height by 2.8 Å, so that form isn't a level layer. A reacted structure lies 1.6 eV lower in r²SCAN+rVV10. Its own record lists doubts.", "r²SCAN+rVV10": -0.91, "rev-vdW-DF2": -1.08, "HSE06+D3(BJ)": -0.87}, {"member": "Sb", "note": "Its own record lists doubts.", "r²SCAN+rVV10": 0.31, "PBEsol": 0.33, "rev-vdW-DF2": 0.3, "HSE06+D3(BJ)": 0.24}, {"member": "Sn", "note": "Its flat form's atoms differ in height by 1.1 Å, so that form isn't a level layer. Its own record lists doubts.", "r²SCAN+rVV10": 0.43, "PBEsol": 0.56, "rev-vdW-DF2": 0.45}, {"member": "Zn", "note": "Its heaped form reaches 2.4 Å deeper than the flat one, into the surface or a hollow of it, and so isn't a mound on top. Its own record lists doubts.", "r²SCAN+rVV10": 0.94, "PBEsol": 0.72, "rev-vdW-DF2": 0.73, "HSE06+D3(BJ)": 0.72}]}, {"quantity": "binding per atom, against lone adatoms, in eV", "methods_and_checks": ["Slab DFT in our DFT code, on the lowest flat and heaped clusters that a search with learned potentials and DFT found. Each semilocal method relaxed those, and any hybrid's or VASP's values are single points. A positive binding is a gain. One that breaks or much stretches a bond of the slab counts as reacted, and is used only where no other was found, or where most clusters react. A cluster is heaped if an atom sits on top of others, or stands over 1.2 Å above one and clearly further from the slab, so an upright one counts. Any other is called flat, and can be tilted, puckered or even three-dimensional. Either may be a saddle. This method missed our own marks against measurements. In r²SCAN+rVV10, dimers' binding on metals had a median error of 47% (0.09 eV; always guessing the measured median gives 34%), too strong in 6 of 14, with the right sign in 10 of 11 changes over 0.1 eV. Lone atoms' binding, nearly all on metals, had a median error of 26% (0.53 eV; always guessing the measured median gives 15%), too strong in 21 of 26, with the right sign in 48 of 62 changes over 0.1 eV. Whether the flat cluster of six is the lower gave the observed wetting in 50 of 59 pairs, and wrongly said 'wets' in 9 and 'does not wet' in 0, while guessing that metals alone are wetted gets 50. No nitride, silica or passivated face was among these. The search can miss a form's lowest cluster, and the slab, its mesh or a sheet's cell can be too small. A search of twice the effort from another seed, on 25 random pairs whose surface mostly stays intact, ended over 0.1 eV lower for 8 of 129 structures and as much higher for 1 (by at most 1.2 eV, or 11% of that one's binding against free atoms). It found 6 forms that the first hadn't, and missed 3. With a denser mesh (and a metal one layer thicker) or a wider sheet, the binding per atom of 12 clusters of four against free atoms moved by at most 0.09 eV (2%). Heaped less flat moved by at most 0.11 eV (10% of its mean size), but for one case whose new search missed the lowest heap, by 2.0 eV."], "members": [{"member": "Ag", "note": "Its heaped form reaches 1.8 Å deeper than the flat one, into the surface or a hollow of it, and so isn't a mound on top. In PBEsol and rev-vdW-DF2 its lone adatom is another, from a wider search. Its own record lists doubts.", "r²SCAN+rVV10": 0.4, "PBEsol": 0.34, "rev-vdW-DF2": 0.25, "HSE06+D3(BJ)": 0.43}, {"member": "Al", "note": "Its flat form's atoms differ in height by 1.8 Å, so that form isn't a level layer. Its heaped form reaches 1.3 Å deeper than the flat one, into the surface or a hollow of it, and so isn't a mound on top. Its own record lists doubts.", "r²SCAN+rVV10": 0.47, "PBEsol": 0.46, "rev-vdW-DF2": 0.5, "HSE06+D3(BJ)": 0.58}, {"member": "Au", "note": "A reacted structure lies 0.6 eV lower in r²SCAN+rVV10. In PBEsol and rev-vdW-DF2 its lone adatom is another, from a wider search. Its own record lists doubts.", "r²SCAN+rVV10": 0.35, "PBEsol": 0.26, "rev-vdW-DF2": 0.18, "HSE06+D3(BJ)": 0.39}, {"member": "Bi", "note": "In rev-vdW-DF2 its lone adatom is another, from a wider search. Its own record lists doubts.", "r²SCAN+rVV10": 0.63, "PBEsol": 0.62, "rev-vdW-DF2": 0.48, "HSE06+D3(BJ)": 0.7}, {"member": "Cu", "note": "In r²SCAN+rVV10 the lone adatom has sunk into the surface, while 6 of the 6 atoms of the cluster that the energies use lie over 1.5 Å higher. So its bindings against lone adatoms include the cost of bringing those up, and don't say how atoms bind when they meet on top of the surface. Its heaped form reaches 2.5 Å deeper than the flat one, into the surface or a hollow of it, and so isn't a mound on top. A reacted structure lies 0.5 eV lower in r²SCAN+rVV10. In rev-vdW-DF2 its lone adatom is another, from a wider search. Its own record lists doubts.", "r²SCAN+rVV10": -0.02, "PBEsol": -0.17, "rev-vdW-DF2": -0.07, "HSE06+D3(BJ)": 0.13}, {"member": "In", "note": "Its flat form's atoms differ in height by 1.3 Å, so that form isn't a level layer. In rev-vdW-DF2 its lone adatom is another, from a wider search.", "r²SCAN+rVV10": 0.35, "PBEsol": 0.27, "rev-vdW-DF2": 0.13, "HSE06+D3(BJ)": 0.43}, {"member": "Mg", "note": "Its flat form's atoms differ in height by 1.9 Å, so that form isn't a level layer. Its own record lists doubts.", "r²SCAN+rVV10": 0.13, "PBEsol": 0.12, "rev-vdW-DF2": 0.09, "HSE06+D3(BJ)": 0.27}, {"member": "Nb", "note": "Its flat form's atoms differ in height by 2.8 Å, so that form isn't a level layer. A reacted structure lies 1.6 eV lower in r²SCAN+rVV10. Its own record lists doubts.", "r²SCAN+rVV10": 0.11, "rev-vdW-DF2": 0.3, "HSE06+D3(BJ)": 0.36}, {"member": "Sb", "note": "Its own record lists doubts.", "r²SCAN+rVV10": 0.59, "PBEsol": 0.58, "rev-vdW-DF2": 0.43, "HSE06+D3(BJ)": 0.68}, {"member": "Sn", "note": "Its flat form's atoms differ in height by 1.1 Å, so that form isn't a level layer. Its own record lists doubts.", "r²SCAN+rVV10": 0.35, "rev-vdW-DF2": 0.29}, {"member": "Zn", "note": "Its heaped form reaches 2.4 Å deeper than the flat one, into the surface or a hollow of it, and so isn't a mound on top. Its own record lists doubts.", "r²SCAN+rVV10": 0.32, "PBEsol": 0.36, "rev-vdW-DF2": 0.18, "HSE06+D3(BJ)": 0.33}]}, {"quantity": "energy per atom over the bulk metal, in eV", "methods_and_checks": ["Slab DFT in our DFT code, on the lowest flat and heaped clusters that a search with learned potentials and DFT found. Each semilocal method relaxed those, and any hybrid's or VASP's values are single points. A positive binding is a gain. One that breaks or much stretches a bond of the slab counts as reacted, and is used only where no other was found, or where most clusters react. A cluster is heaped if an atom sits on top of others, or stands over 1.2 Å above one and clearly further from the slab, so an upright one counts. Any other is called flat, and can be tilted, puckered or even three-dimensional. Either may be a saddle. This method missed our own marks against measurements. In r²SCAN+rVV10, dimers' binding on metals had a median error of 47% (0.09 eV; always guessing the measured median gives 34%), too strong in 6 of 14, with the right sign in 10 of 11 changes over 0.1 eV. Lone atoms' binding, nearly all on metals, had a median error of 26% (0.53 eV; always guessing the measured median gives 15%), too strong in 21 of 26, with the right sign in 48 of 62 changes over 0.1 eV. Whether the flat cluster of six is the lower gave the observed wetting in 50 of 59 pairs, and wrongly said 'wets' in 9 and 'does not wet' in 0, while guessing that metals alone are wetted gets 50. No nitride, silica or passivated face was among these. The search can miss a form's lowest cluster, and the slab, its mesh or a sheet's cell can be too small. A search of twice the effort from another seed, on 25 random pairs whose surface mostly stays intact, ended over 0.1 eV lower for 8 of 129 structures and as much higher for 1 (by at most 1.2 eV, or 11% of that one's binding against free atoms). It found 6 forms that the first hadn't, and missed 3. With a denser mesh (and a metal one layer thicker) or a wider sheet, the binding per atom of 12 clusters of four against free atoms moved by at most 0.09 eV (2%). Heaped less flat moved by at most 0.11 eV (10% of its mean size), but for one case whose new search missed the lowest heap, by 2.0 eV."], "members": [{"member": "Ag", "note": "Its heaped form reaches 1.8 Å deeper than the flat one, into the surface or a hollow of it, and so isn't a mound on top. In PBEsol and rev-vdW-DF2 its lone adatom is another, from a wider search. Its own record lists doubts.", "r²SCAN+rVV10": 0.45, "PBEsol": 0.41, "rev-vdW-DF2": 0.39}, {"member": "Al", "note": "Its flat form's atoms differ in height by 1.8 Å, so that form isn't a level layer. Its heaped form reaches 1.3 Å deeper than the flat one, into the surface or a hollow of it, and so isn't a mound on top. Its own record lists doubts.", "r²SCAN+rVV10": 0.27, "PBEsol": 0.35, "rev-vdW-DF2": 0.22}, {"member": "Au", "note": "A reacted structure lies 0.6 eV lower in r²SCAN+rVV10. In PBEsol and rev-vdW-DF2 its lone adatom is another, from a wider search. Its own record lists doubts.", "r²SCAN+rVV10": 0.33, "PBEsol": 0.31, "rev-vdW-DF2": 0.26}, {"member": "Cu", "note": "Its heaped form reaches 2.5 Å deeper than the flat one, into the surface or a hollow of it, and so isn't a mound on top. A reacted structure lies 0.5 eV lower in r²SCAN+rVV10. In rev-vdW-DF2 its lone adatom is another, from a wider search. Its own record lists doubts.", "r²SCAN+rVV10": 0.71, "PBEsol": 0.65, "rev-vdW-DF2": 0.59}, {"member": "Mg", "note": "Its flat form's atoms differ in height by 1.9 Å, so that form isn't a level layer. Its own record lists doubts.", "r²SCAN+rVV10": -0.24, "PBEsol": -0.19, "rev-vdW-DF2": -0.23}, {"member": "Nb", "note": "Its flat form's atoms differ in height by 2.8 Å, so that form isn't a level layer. A reacted structure lies 1.6 eV lower in r²SCAN+rVV10. Its own record lists doubts.", "r²SCAN+rVV10": 0.94, "rev-vdW-DF2": 0.93}, {"member": "Zn", "note": "Its heaped form reaches 2.4 Å deeper than the flat one, into the surface or a hollow of it, and so isn't a mound on top. Its own record lists doubts.", "r²SCAN+rVV10": 0.11, "PBEsol": 0.15, "rev-vdW-DF2": 0.07}], "agreement": {"margin": 0.04, "all methods": {"on_each_member's_sign": {"agree": 7, "disagree": 0}, "on_each_pair's_order": {"agree": 20, "disagree": 0, "too_close_to_tell": 1}}, "rev-vdW-DF2 against r²SCAN+rVV10": {"on_each_member's_sign": {"agree": 7, "disagree": 0}, "on_each_pair's_order": {"agree": 20, "disagree": 0, "too_close_to_tell": 1}, "mean_difference": -0.0486, "mean_absolute_difference_as_percent_of_the_mean_size": 11.8, "mean_absolute_difference_in_changes_between_members_as_percent_of_their_mean_size": 10.8}, "PBEsol against r²SCAN+rVV10": {"on_each_member's_sign": {"agree": 6, "disagree": 0}, "on_each_pair's_order": {"agree": 14, "disagree": 0, "too_close_to_tell": 1}, "mean_difference": 0.00833, "mean_absolute_difference_as_percent_of_the_mean_size": 13.7, "mean_absolute_difference_in_changes_between_members_as_percent_of_their_mean_size": 17.7}}}]}